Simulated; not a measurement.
{"property": "segregation of a dopant, solute or vacancy to a planar fault", "host": "GaAs", "host_structure": "zinc-blende", "fault": "antiphase boundary on (1 1 0)", "guest": "Sb on a site of As, neutral", "series": ["Guests on sites of As at the antiphase boundary on (1 1 0) in zinc-blende GaAs"], "definition": "A segregation energy is that of the cell with the guest at a site, less that with it at the reference, 9.1 Å from the fault's middle. A negative one means that the fault binds the guest. The two elements change places across the boundary, so that as built like atoms bond, as many of each. As the clean fault relaxed, its two sides moved 0.3 Å sideways from the ideal structure's. The record is for this charge alone, which needn't be the stable one.", "method": "r²SCAN in VASP 6.6.1, with plane waves and PAW, in a fixed periodic cell of 216 sites, in which the faults lie 18 Å apart and the guest 11.3 Å from its images. The learned potential PET-MAD, which knows no charge, relaxed 20 starts, with the guest or its neighbours pushed off each site. r²SCAN relaxed every atom, from each ideal site, shaken and without symmetry. It took the PAW files As, Ga and Sb_GW, and our own optimiser moved the atoms. Any Bader charges are critic2's, on VASP's grid, and any moments are within the PAW spheres. The plane waves had a cutoff of 350 eV, with Gaussian smearing of 0.01 eV, and energies are taken to zero width. The k-mesh was 2×2×1, shifted off Γ. Each final structure was run with and without spin, unless it had closed shells and a gap of over 0.4 eV, and the lower state kept. HSE06 and PBEsol repeated the main sites as single points on r²SCAN's structures, at 350 and 350 eV. The structures were scaled by 1.002 for PBEsol, which brings the pure host to that functional's own volume. HSE06 began from r²SCAN's spin, at the one k-point (¼, ¼, ¼) and with a coarser grid for the orbitals, and its energies add r²SCAN's change from those to its own mesh and grid. There is no spin–orbit coupling, and no vibration or temperature. Neighbours are listed out to 3.00 Å, or to 1.22 times the nearest one's distance if that is more. The clean fault's and the perfect crystal's values are from smaller cells, with their own meshes and cutoffs.", "known_errors": "No segregation energy has been checked against a measurement. Wider or longer cells moved ten guests' energies by 0.003 eV (3%) on average, and at most by 0.019. A search with about three times the starts, and harder shakes, changed one of 32 cases drawn at random by over 0.01 eV: an interstitial H, by 0.08. None of those guests had a lone pair. Any checks and tests that are quoted were made in another program, our DFT code, on like cells. On 33 cases in semiconductors, the two programs' segregation energies differed on average by 0.005 eV (2%) in r²SCAN and 0.004 (2%) in HSE06, and at most by 0.04 of 1.5 eV.", "doubts": ["Some of these results are doubtful; see the notes after them."], "segregation_energy_on_the_site_nearest_the_fault's_middle_eV": {"r2SCAN": -0.212, "HSE06": -0.2, "PBEsol": -0.174}, "agreement": "The methods agree on the sign. They span 0.038, or 19% of their mean size.", "sites": [{"height_ang": -1.05, "segregation_energy_eV": {"r2SCAN": -0.212, "HSE06": -0.2, "PBEsol": -0.174}, "r2SCAN": {"without_the_guest": {"neighbours_ang": "1 As at 2.452, 2 Ga at 2.480, 1 Ga at 2.487"}, "neighbours_ang": "1 As at 2.603, 2 Ga at 2.611, 1 Ga at 2.621", "move_off_the_site_ang": 0.02, "bader_charge_e": -0.1, "gap_on_a_mesh_that_misses_the_band_edges_eV": 1.36}}, {"height_ang": -3.04, "segregation_energy_eV": {"r2SCAN": 0.041, "HSE06": 0.044, "PBEsol": 0.04}, "r2SCAN": {"without_the_guest": {"neighbours_ang": "1 Ga at 2.446, 2 Ga at 2.452, 1 Ga at 2.460"}, "neighbours_ang": "3 Ga at 2.584, 1 Ga at 2.595", "move_off_the_site_ang": 0.01, "bader_charge_e": -0.4, "gap_on_a_mesh_that_misses_the_band_edges_eV": 1.34}}, {"height_ang": -5.02, "segregation_energy_eV": {"r2SCAN": -0.009}, "r2SCAN": {"without_the_guest": {"neighbours_ang": "2 Ga at 2.456, 2 Ga at 2.465"}, "neighbours_ang": "2 Ga at 2.586, 2 Ga at 2.601", "move_off_the_site_ang": 0.01, "bader_charge_e": -0.4, "gap_on_a_mesh_that_misses_the_band_edges_eV": 1.37}}, {"height_ang": -7.05, "segregation_energy_eV": {"r2SCAN": 0.036}, "r2SCAN": {"without_the_guest": {"neighbours_ang": "4 Ga at 2.453"}, "neighbours_ang": "4 Ga at 2.585", "move_off_the_site_ang": 0.0, "bader_charge_e": -0.4, "gap_on_a_mesh_that_misses_the_band_edges_eV": 1.36}}, {"height_ang": 9.05, "role": "the reference", "stands_at_eV": 0.0, "r2SCAN": {"without_the_guest": {"neighbours_ang": "2 Ga at 2.456, 2 Ga at 2.461"}, "neighbours_ang": "2 Ga at 2.587, 2 Ga at 2.596", "move_off_the_site_ang": 0.0, "bader_charge_e": -0.4, "gap_on_a_mesh_that_misses_the_band_edges_eV": 1.37}}], "relaxation_volume_at_the_reference_from_the_cell's_pressure_r2SCAN_ang3": 10.9, "clean_fault_r2SCAN": {"energy_mJ_per_m2": 497, "expansion_along_the_normal_ang": 0.044, "volume_for_each_site_ang3": 22.86}, "perfect_crystal_r2SCAN": {"space_group": "F-43m (216)", "unstrained_cell_to_which_the_indices_refer": {"a_ang": 5.672, "b_ang": 5.672, "c_ang": 5.672, "alpha": 90.0, "beta": 90.0, "gamma": 90.0}, "bulk_modulus_at_fixed_shape_and_sites_GPa": 74, "unstrained_gap_on_its_own_denser_mesh_eV": 0.98}, "structures_r2SCAN": {"about": "The atoms are those nearest the guest, in Å from it, with z along the fault's normal.", "cell_ang": [[0.0, 11.344, 0.0], [-12.032, 0.0, 0.0], [0.0, 0.0, 36.183]], "at_a_height_of_-1.05_ang": ["Sb 0.000 0.000 0.000", "As -0.002 1.339 2.232", "Ga -2.117 -1.524 0.106", "Ga 2.117 -1.524 0.107", "Ga 0.001 1.611 -2.067", "As -2.022 -2.753 -2.012", "As 2.022 -2.754 -2.011", "Ga 2.012 2.750 2.028", "Ga -2.016 2.749 2.029", "As 0.000 0.099 -4.005", "As 4.034 0.018 0.001", "As -4.036 0.017 0.001", "As -2.023 2.976 -2.013", "As 2.024 2.977 -2.013", "Ga -0.002 -0.244 4.125", "Ga -2.036 -2.977 2.018", "Ga 2.034 -2.977 2.019"], "at_the_reference": ["Sb 0.000 0.000 0.000", "Ga -2.105 1.502 -0.001", "Ga 2.106 1.503 -0.002", "Ga 0.000 -1.493 -2.124", "Ga -0.001 -1.491 2.125", "As 4.030 0.000 -0.001", "As -4.031 0.000 0.000", "As 2.022 -2.862 2.023", "As -2.023 -2.863 2.025", "As -2.022 -2.864 -2.025", "As 2.023 -2.864 -2.025", "As 2.023 2.868 2.022", "As -2.025 2.868 2.022", "As -2.025 2.868 -2.023", "As 2.024 2.868 -2.024", "As -0.001 0.003 4.070", "As 0.000 0.000 -4.071"]}, "notes_on_the_results": {"doubts": ["The two farthest sites differ by 0.036 eV, or 17% of the largest energy near the fault, so the reference is that uncertain."]}, "run_times": ["r²SCAN relaxation of the perfect crystal, in VASP (2 atoms): 119 s on 16 vCPUs (AMD EPYC).", "a search of a boundary's structures on the learned potential PET-MAD (36 atoms): 44 s on 16 vCPUs (AMD EPYC).", "r²SCAN relaxation of a fault, with single points of it and of the perfect crystal, in VASP (36 atoms): 2,932 s on 32 vCPUs (AMD EPYC).", "a search of a guest's sites and forms on the learned potential PET-MAD (216 atoms): 98 s on 16 vCPUs (AMD EPYC).", "r²SCAN runs of the wide cell without a guest, in VASP, 2 runs (216 atoms): 382 to 3,442 s each on 32 vCPUs (Intel Xeon).", "r²SCAN relaxation and single point of a guest at one site, in VASP, 5 runs (216 atoms): 1,694 to 2,630 s each on 32 vCPUs (AMD EPYC).", "HSE06 single points on r²SCAN's structures, in VASP, 3 runs (216 atoms): 3,174 to 5,148 s each on 32 vCPUs (AMD EPYC, Intel Xeon).", "PBEsol search for the perfect crystal's volume, in VASP (2 atoms): 22 s on 16 vCPUs (Intel Xeon).", "PBEsol single points on r²SCAN's structures, in VASP, 3 runs (216 atoms): 261 to 361 s each on 32 vCPUs (AMD EPYC, Intel Xeon)."]}